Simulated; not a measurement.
{"property": "segregation of a dopant, solute or vacancy to a planar fault", "host": "Al3Sc", "host_structure": "L1₂", "fault": "superlattice intrinsic stacking fault on (1 1 1), with a shift of 1/3[-1 -1 2]", "guest": "Zr on a site of Sc", "series": ["Guests on sites of Sc at the superlattice intrinsic stacking fault on (1 1 1), with a shift of 1/3[-1 -1 2] in L1₂ Al3Sc"], "definition": "A segregation energy is that of the cell with the guest at a site, less that with it at the reference, 10.6 Å from the fault's middle. A negative one means that the fault binds the guest.", "method": "r²SCAN, with plane waves and PAW, in a fixed periodic cell of 120 sites, in which the faults lie 24 Å apart and the guest 10.0 Å from its images. The learned potential PET-MAD, which knows no charge, relaxed 15 starts, with the guest or its neighbours pushed off each site. r²SCAN relaxed every atom, from each ideal site, keeping each start's symmetry. The plane waves faded out smoothly about a cutoff of 330 eV, with Gaussian smearing of 0.2 eV, and energies are taken to zero width. It was relaxed on 3×3×1 k-points, and its energy is on 7×7×2. The DFT code's search for lower electronic states ran on each final structure, on the coarser mesh, and included magnetic ones. PBEsol and RPBE repeated the main sites as single points on r²SCAN's structures, at 300 and 300 eV. The structures were scaled by 0.996 for PBEsol and 1.013 for RPBE, which brings the pure host to that functional's own volume. There is no spin–orbit coupling, and no vibration or temperature. Neighbours are listed out to 3.53 Å, or to 1.22 times the nearest one's distance if that is more.", "known_errors": "These segregation energies haven't been checked against measurements. Wider or longer cells, or denser k-meshes, moved the energies of ten substitutional solutes in nonmagnetic elemental metals by 0.005 eV (5%) on average, and at most by 0.02. Larger cells weren't tried in compounds. A search with three times the starts and no symmetry changed one of 13 cases drawn at random, none of them an interstitial, by over 0.01 eV. That was Ni in TiN, by 0.06, which can leave its site in several directions. A metal's expansion is an estimate, corrected by the finer mesh's stress and a guessed stiffness, and can differ by 0.05 Å from its relaxed structure's.", "segregation_energy_on_the_site_nearest_the_fault's_middle_eV": {"r2SCAN": 0.104, "PBEsol": 0.086, "RPBE": 0.079}, "agreement": "The methods agree on the sign. They span 0.025, or 28% of their mean size.", "lowest_site_near_the_fault": {"height_ang": 3.5, "segregation_energy_eV": {"r2SCAN": 0.021, "PBEsol": 0.016, "RPBE": 0.017}}, "sites": [{"height_ang": 1.14, "segregation_energy_eV": {"r2SCAN": 0.104, "PBEsol": 0.086, "RPBE": 0.079}, "r2SCAN": {"without_the_guest": {"neighbours_ang": "9 Al at 2.891, 3 Al at 2.910", "bader_charge_e": 1.28}, "neighbours_ang": "3 Al at 2.892, 6 Al at 2.899, 3 Al at 2.929", "move_off_the_site_ang": 0.02, "bader_charge_e": 0.9, "segregation_on_the_coarser_mesh_eV": 0.095}}, {"height_ang": 3.5, "segregation_energy_eV": {"r2SCAN": 0.021, "PBEsol": 0.016, "RPBE": 0.017}, "r2SCAN": {"without_the_guest": {"neighbours_ang": "9 Al at 2.891, 3 Al at 2.919", "bader_charge_e": 1.26}, "neighbours_ang": "3 Al at 2.887, 6 Al at 2.898, 3 Al at 2.935", "move_off_the_site_ang": 0.02, "bader_charge_e": 0.83, "segregation_on_the_coarser_mesh_eV": 0.016}}, {"height_ang": 5.85, "segregation_energy_eV": {"r2SCAN": 0.025}, "r2SCAN": {"without_the_guest": {"neighbours_ang": "3 Al at 2.881, 6 Al at 2.890, 3 Al at 2.902", "bader_charge_e": 1.26}, "neighbours_ang": "3 Al at 2.890, 6 Al at 2.900, 3 Al at 2.908", "move_off_the_site_ang": 0.0, "bader_charge_e": 0.86, "segregation_on_the_coarser_mesh_eV": 0.022}}, {"height_ang": 8.22, "segregation_energy_eV": {"r2SCAN": -0.006}, "r2SCAN": {"without_the_guest": {"neighbours_ang": "12 Al at 2.891", "bader_charge_e": 1.26}, "neighbours_ang": "12 Al at 2.900", "move_off_the_site_ang": 0.0, "bader_charge_e": 0.84, "segregation_on_the_coarser_mesh_eV": -0.008}}, {"height_ang": 10.58, "role": "the reference", "stands_at_eV": 0.0, "r2SCAN": {"without_the_guest": {"neighbours_ang": "12 Al at 2.891", "bader_charge_e": 1.26}, "neighbours_ang": "12 Al at 2.900", "move_off_the_site_ang": 0.0, "bader_charge_e": 0.85}}], "change_in_the_fault's_energy_for_each_percent_of_those_sites_mJ_per_m2": {"about": "It's an estimate for dilute guests spread at random, with no segregation. One part sums the energies on the 6 atomic planes of Sc nearest the fault, and is uncertain by about 0.2, from the reference alone. The other is from the fault's own stress, as each per cent changes the lattice by −0.002%, taken as alike along all axes.", "r2SCAN": 1.7, "its_parts": {"from_the_sites": 1.7, "from_the_lattice": 0.1}}, "relaxation_volume_at_the_reference_from_the_cell's_pressure_r2SCAN_ang3": -0.4, "clean_fault_r2SCAN": {"energy_mJ_per_m2": 224, "expansion_along_the_normal_ang": -0.08, "volume_for_each_site_ang3": 17.03}, "perfect_crystal_r2SCAN": {"space_group": "Pm-3m (221)", "unstrained_cell_to_which_the_indices_refer": {"a_ang": 4.087, "b_ang": 4.087, "c_ang": 4.087, "alpha": 90.0, "beta": 90.0, "gamma": 90.0}, "bulk_modulus_at_fixed_shape_and_sites_GPa": 94}, "structures_r2SCAN": {"about": "The atoms are those nearest the guest, in Å from it, with z along the fault's normal.", "cell_ang": [[8.669, -5.005, 0.0], [0.0, 10.01, 0.0], [-2.89, -1.668, 23.551]], "at_a_height_of_1.14_ang": ["Zr 0.000 0.000 0.000", "Al -1.442 -0.833 2.363", "Al 1.440 -0.834 2.366", "Al -0.002 1.664 2.366", "Al -1.523 -2.467 0.011", "Al -2.897 -0.085 0.011", "Al 1.522 -2.468 0.010", "Al -1.376 2.552 0.010", "Al 2.898 -0.084 0.011", "Al 1.376 2.552 0.011", "Al -1.513 -0.874 -2.350", "Al 1.512 -0.874 -2.351", "Al -0.001 1.747 -2.351", "Sc 2.888 1.667 -2.314", "Sc 0.000 -3.335 -2.315", "Sc -2.888 1.667 -2.315", "Sc 2.884 1.665 2.349", "Sc -0.003 -3.334 2.348", "Sc -2.889 1.665 2.348", "Sc 0.002 0.001 -4.700", "Al 4.267 -2.463 0.011", "Al 0.000 4.927 0.011", "Al -4.269 -2.465 0.009", "Al -1.371 4.127 -2.340", "Al 2.889 -3.251 -2.340", "Al 4.261 -0.877 -2.339", "Al 1.371 4.129 -2.339", "Al -1.441 0.831 4.710", "Al 0.000 -1.663 4.710", "Al 1.440 0.831 4.711"], "at_the_reference": ["Zr 0.000 0.000 0.000", "Al 1.451 0.838 -2.365", "Al 1.449 -2.511 0.002", "Al -1.450 2.511 0.002", "Al 1.449 -0.838 2.368", "Al 2.900 0.000 0.000", "Al -0.002 1.674 2.368", "Al 1.450 2.511 0.000", "Al -1.452 -0.839 2.367", "Al -1.450 -2.512 0.000", "Al -2.901 0.000 0.000", "Al 0.000 -1.677 -2.367", "Al -1.452 0.839 -2.367", "Sc -2.887 -1.667 -2.357", "Sc 2.887 -1.666 -2.357", "Sc 0.001 3.334 -2.357", "Sc 2.885 1.666 2.362", "Sc -0.002 -3.335 2.362", "Sc -2.889 1.665 2.362", "Al 4.333 0.840 -2.359", "Al 2.894 3.333 -2.359", "Al 4.334 2.502 0.001", "Al 1.440 -4.172 -2.360", "Al -4.334 2.502 0.000", "Al -2.893 3.333 -2.360", "Al 0.000 -5.005 0.000", "Al 2.892 -3.336 2.361", "Al -1.443 4.172 2.361", "Al -4.337 -0.839 2.360", "Al -2.895 -3.336 2.360"]}, "run_times": ["r²SCAN relaxation of the perfect crystal, in the DFT code (4 atoms): 14 s on 8 vCPUs (AMD EPYC).", "a search of a boundary's structures on the learned potential PET-MAD (40 atoms): 38 s on 16 vCPUs (Intel Xeon).", "r²SCAN relaxation of a fault, with single points of it and of the perfect crystal, in the DFT code (40 atoms): 290 s on 16 vCPUs (AMD EPYC).", "a search of a guest's sites and forms on the learned potential PET-MAD (120 atoms): 68 s on 16 vCPUs (AMD EPYC).", "r²SCAN runs of the wide cell without a guest, in the DFT code, 2 runs (120 atoms): 40 to 127 s each on 16 vCPUs (AMD EPYC).", "r²SCAN relaxation and single point of a guest at one site, in the DFT code, 5 runs (120 atoms): 231 to 848 s each on 16 vCPUs (AMD EPYC, Intel Xeon).", "PBEsol search for the perfect crystal's volume, in the DFT code (4 atoms): 5 s on 8 vCPUs (AMD EPYC).", "PBEsol single points on r²SCAN's structures, in the DFT code, 3 runs (120 atoms): 124 to 178 s each on 16 vCPUs (AMD EPYC).", "RPBE search for the perfect crystal's volume, in the DFT code (4 atoms): 6 s on 8 vCPUs (AMD EPYC).", "RPBE single points on r²SCAN's structures, in the DFT code, 3 runs (120 atoms): 106 to 166 s each on 16 vCPUs (AMD EPYC)."]}